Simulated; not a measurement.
{"title": "Diffusion of Cd through RhSi, as an interstitial", "series": ["Cd in silicides, between the sites", "Guests in RhSi, between the sites"], "method": "Plane-wave PAW DFT in our DFT code, in a neutral periodic cell of the ideal crystal, of fixed size, at 0 K, with no zero-point energy or spin–orbit coupling. The learned potential PET-OMat-S 1.0 proposed starting structures, and gives none of the values. r²SCAN relaxed them with quicker settings: a 2×2×2 k-mesh, a smearing of 0.2 eV, coarser grids, larger cores for a host's late metals, and plane waves that fade out around 390 eV. r²SCAN's energies are single points at those structures, on a 6×6×5 mesh (interpolated from a coarser one) with that cutoff at 450 eV and a search for lower electronic and magnetic states, and are extrapolated from a smearing of 0.1 eV to none. PBEsol, RPBE and optB86b-vdW gave single points on the coarse mesh, with spin only where r²SCAN has moments and with those structures stretched to each one's own lattice, and take r²SCAN's correction for the mesh.", "search": "The potential found 25 forms and tried 99 paths between them. r²SCAN then made 27 relaxations, screened the saddles that could matter by single points, and made 19 climbing-image elastic bands, from bent starts. No saddle's vibrations were calculated. The search lets the guest push out a host atom that stays near, but adds no other defect to the ideal crystal. This is diffusion through the perfect lattice, while in a real film grain boundaries are often much faster.", "definitions": "The migration barrier is the highest saddle of the lowest path found on which the guest can travel without end, over the defect's lowest form. The highest saddle over the guest's own element is the solution energy plus the barrier. The guest comes from hexagonal close-packed Cd. A relaxation volume is by how much the defect would swell the crystal at a fixed shape (which the bulk modulus also assumes), and directions are on the conventional cell's three axes.", "known_errors": "Interstitials' barriers in compounds haven't been checked against measurements. In tests, a final mesh 1.6 times as dense moved 9 barriers by 0.01 eV on average (0.4% of their size, and 0.03 eV at most), and 21 vacancies' formation energies by 0.03 eV on average (1.4% of their size, and 0.13 eV at most). Cells of twice the size moved 14 barriers by 0.09 eV on average (3.0% of their size, and 0.39 eV at most), and 12 vacancies' formation energies by 0.07 eV on average (2.3% of their size, and 0.29 eV at most). VASP in our DFT code's place moved 7 barriers by 0.01 eV on average (0.3% of their size, and 0.02 eV at most), and 4 vacancies' formation energies by 0.01 eV on average (0.3% of their size, and 0.02 eV at most). The search can miss a lower path or form. Of 53 routes that a test searched again, twice as hard and with other potentials, 4 ended with a saddle or a resting form over 0.1 eV lower, and 2 with one that much higher, by up to 23% of the barrier. ", "host": {"name": "RhSi", "structure": "MnP type", "space_group": "Pnma (62)", "r²SCAN lattice constants, Å": [5.545, 3.092, 6.376], "r²SCAN bulk modulus, GPa": 218, "supercell": "96 sites, at least 11.26 Å from their images", "formation energy, eV per atom": {"r²SCAN": -0.85, "PBEsol": -0.88, "RPBE": -0.79, "optB86b-vdW": -0.78}, "r²SCAN mean Bader charges, e": {"Rh": -0.81, "Si": 0.81}, "r²SCAN chemical potentials, in eV from the pure elements'": {"Rh-rich": {"Rh": 0.0, "Si": -1.69}, "Si-rich": {"Rh": -1.69, "Si": 0.0}}}, "values": {"migration barrier, eV": {"r²SCAN": 1.65, "PBEsol": 1.52, "RPBE": 1.63, "optB86b-vdW": 1.54}, "solution energy, eV": {"r²SCAN": 4.09, "PBEsol": 4.23, "RPBE": 3.94, "optB86b-vdW": 3.93}, "highest saddle over the guest's own element, eV": {"r²SCAN": 5.75, "PBEsol": 5.75, "RPBE": 5.58, "optB86b-vdW": 5.47}, "directions": "That barrier is for travel along [0 1 0] or any equivalent.", "migration barrier within the (1 0 0) plane or any equivalent, eV": {"r²SCAN": 1.84, "PBEsol": 1.71, "RPBE": 1.78, "optB86b-vdW": 1.72}, "migration barrier in all three dimensions, eV": {"r²SCAN": 1.91, "PBEsol": 1.92, "RPBE": 1.78, "optB86b-vdW": 1.94}, "agreement": "r²SCAN, PBEsol, RPBE and optB86b-vdW put the migration barrier from 1.52 to 1.65 eV, a spread of 8% of r²SCAN's value."}, "rates": {"about": "Each is log₁₀ of a rate in s⁻¹, as ν exp(−E/kT) with that functional's energy. ν is 2.4 THz, the frequency in a sine-shaped well of the limiting hop's r²SCAN height, length and mass. That leaves out the entropy and the number of equivalent hops, which can add two or more decades, and an error of 0.1 eV is 0.75 decades at 400 °C.", "one interstitial's passages over the highest saddle": {"100 °C": {"r²SCAN": -10.0, "PBEsol": -8.2, "RPBE": -9.7, "optB86b-vdW": -8.5}, "400 °C": {"r²SCAN": 0.0, "PBEsol": 1.0, "RPBE": 0.1, "optB86b-vdW": 0.8}, "800 °C": {"r²SCAN": 4.6, "PBEsol": 5.2, "RPBE": 4.7, "optB86b-vdW": 5.1}}}, "the lowest form, in r²SCAN": {"form": "The guest is on a site of Rh, 0.09 Å from its centre. An atom of Rh (2.7 Å from the guest) lies off the sites, 2.2 Å from an atom of Si.", "guest's nearest atoms' distances, Å": {"Si": [2.55, 2.62, 2.62, 2.87, 2.87, 2.89], "Rh": [2.66, 2.84, 2.89, 2.89, 2.9, 3.24, 3.24]}, "guest's Bader charge, e": 0.42, "guest's Bader volume, Å³": 14.9, "guest's moment, μB": 0.0, "relaxation volume, Å³": 26.7, "atoms around the guest (x y z from it, Å)": "Si 1.90 0.00 1.70; Si -1.85 1.65 0.86; Si -1.85 -1.65 0.86; Rh 0.99 0.00 -2.47; Rh -2.76 0.00 -0.69; Si 1.04 2.06 -1.71; Si 1.04 -2.06 -1.71; Si -1.25 0.00 -2.60; Rh 0.00 1.54 2.45; Rh 0.00 -1.54 2.45; Rh 2.84 0.00 -0.60; Rh -0.05 3.24 -0.07; Rh -0.05 -3.24 -0.07"}, "the highest saddle, in r²SCAN": {"on a hop in which": "the guest moves 3.09 Å, an atom of Si moves 2.22 Å and an atom of Si moves 2.22 Å", "guest's nearest atoms' distances, Å": {"Si": [2.31, 2.31, 2.41, 2.47], "Rh": [2.54, 2.54, 2.55, 2.55, 2.61, 2.78]}, "guest's Bader charge, e": -0.09, "guest's Bader volume, Å³": 12.8, "guest's moment, μB": 0.0, "relaxation volume, Å³": 25.3, "atoms around the guest (x y z from it, Å)": "Si -0.17 1.92 -1.27; Si -0.17 -1.92 -1.28; Si 0.66 0.00 2.31; Si -2.46 0.00 -0.16; Rh 1.65 -1.82 0.65; Rh 1.65 1.82 0.65; Rh -1.25 1.82 1.27; Rh -1.25 -1.82 1.27; Rh 1.64 0.00 -2.03; Rh -1.16 0.00 -2.52; Si 3.31 0.00 -0.28"}, "path": {"about": "Energies here are r²SCAN's with the quicker settings, over form A, which is the lowest with the final ones. These hops can be repeated without end, and each round advances the guest by 3.09 Å along [0 1 0] on average.", "forms": {"A": {"energy, eV": 0.0, "form": "The guest is on a site of Rh, 0.09 Å from its centre. An atom of Rh (2.7 Å from the guest) lies off the sites, 2.2 Å from an atom of Si."}, "B": {"energy, eV": 0.06, "form": "The guest is on a site of Si, 0.2 Å from its centre. An atom of Si (2.4 Å from the guest) lies off the sites, 2.28 Å from an atom of Si."}}, "hops": [{"from": "B", "to": "B", "in which": "the guest moves 3.09 Å, an atom of Si moves 2.22 Å and an atom of Si moves 2.22 Å", "top, eV": 1.67}]}, "run_times": ["r²SCAN relaxation of the perfect supercell, in our DFT code (96 atoms): 36 s on 16 vCPUs (AMD EPYC).", "r²SCAN single points at the full cutoff, on the fine mesh with a search for lower electronic states, and on the coarse mesh, in our DFT code, 7 runs (96 to 97 atoms): 27 to 65 s each on one H100.", "single points in PBEsol, RPBE, optB86b-vdW, in our DFT code, 2 runs (96 to 97 atoms): 8 to 29 s each on one H100.", "relaxations of a reference crystal or molecule in each functional, in our DFT code, 8 runs (1 to 8 atoms): 6 to 69 s each on 8 vCPUs (AMD EPYC, Intel Xeon 6975P-C, Intel Xeon Platinum 8488C).", "a search for forms and paths with the learned potential PET-OMat-S 1.0, which only proposes structures, 2 runs (97 atoms): 979 to 1,299 s each on 8 vCPUs (AMD EPYC, Intel Xeon).", "a stretch of the search for the lowest path, which is many r²SCAN relaxations and elastic bands, in our DFT code (97 atoms): 449 s on one H100."]}